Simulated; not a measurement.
{"property": "wetting of a surface by a metal: the energies of its first pseudomorphic layers", "metal": "Os", "substrate": "Ir(100)", "series": ["Whole layers on Ir(100), by the metal", "Whole layers of Os, by the substrate"], "slab": "The slab was cut from the bulk crystal, and its lowest 2 atoms are held. Its cell has 9 atoms.", "method": "Plane-wave PAW DFT, with a dipole correction, a 18×18 k-mesh shifted off Γ and 0.15 eV of Gaussian smearing, from which the energies are extrapolated to none. r²SCAN+rVV10 (cutoff 570 eV) chose the structures. PBEsol (420 eV), rev-vdW-DF2 (420 eV) and RPBE (420 eV) relaxed those again wherever they give a value, with no wider search. Each of these has its own lattice constant. In the DFT code each final energy had a search for lower electronic states with collinear spins, which doesn't try every magnetic order. There is no spin–orbit, zero-point or thermal term, and no vibrations were calculated. The free atom is in each method's lowest state, which needn't be the real atom's.", "search": "Each layer has one atom in the face's smallest cell. It was relaxed from each deep hollow of the best stack so far. Each method then relaxed the best again from a shifted start with no symmetry, while the other places may be saddles. The buried layer began as the first, with its atom and the substrate's top one swapped. The face's smallest cell allows nothing with a longer period, such as a slightly denser or looser layer, a dislocation, a ripple, or an alloy or antiferromagnetic order within a layer, any of which could lie lower. The clean face is unreconstructed too, which favours wetting where the real one reconstructs.", "definitions": "A layer's energy is the best stack's with it less the best without it, for each atom, over the unstrained bulk metal. If the first is negative, a whole layer is lower than large islands on this bare surface, so the metal wets it in equilibrium. If it's positive, this pseudomorphic layer alone doesn't wet.", "known_errors": "This method missed our own mark against measurements. In r²SCAN+rVV10 the first layer's sign gave the observed growth in 29 of 35 pairs, and wrongly said 'wets' in 1 and 'does not wet' in 5, while guessing that metals alone are wetted gets 29. Most of the latter misses are cobalt's. Real growth needn't be in equilibrium, and no nitride or carbide was among those pairs. On twelve of their own faces, metals' layers, which should be zero, were within 0.04 eV of it (about 1% of their cohesive energies). The smallest cell can hold a layer that isn't stable. Growing a stack layer by layer can miss a lower one. ", "layers'_energies_over_the_bulk_metal_eV": {"layer 1": {"r²SCAN+rVV10": 0.58, "PBEsol": 0.56, "rev-vdW-DF2": 0.55, "RPBE": 0.57}, "layer 2": {"r²SCAN+rVV10": 0.02, "PBEsol": 0.01, "rev-vdW-DF2": 0.01, "RPBE": 0.01}, "layer 3": {"r²SCAN+rVV10": 0.18, "PBEsol": 0.17, "rev-vdW-DF2": 0.17, "RPBE": 0.17}}, "agreement_on_the_sign": {"layer 1": "all 4 methods agree", "layer 2": "too close to tell, as a value is within 0.04 eV of zero", "layer 3": "all 4 methods agree"}, "first_layer's_change_of_the_surface_energy_J_per_m2": {"r²SCAN+rVV10": 1.27, "PBEsol": 1.22, "rev-vdW-DF2": 1.18, "RPBE": 1.2}, "first_layer's_binding_against_free_atoms_eV": {"r²SCAN+rVV10": 7.98, "PBEsol": 8.9, "rev-vdW-DF2": 8.17, "RPBE": 7.03}, "first_layer_buried_under_the_substrate's_top_layer_over_lying_on_it_eV": {"r²SCAN+rVV10": -0.66, "PBEsol": -0.64, "rev-vdW-DF2": -0.63, "RPBE": -0.65}, "free_atom's_unpaired_electrons": {"r²SCAN+rVV10": 4.0, "PBEsol": 4.0, "rev-vdW-DF2": 4.0, "RPBE": 4.0}, "bulk_metal_cohesive_energy_eV": {"r²SCAN+rVV10": 8.56, "PBEsol": 9.46, "rev-vdW-DF2": 8.71, "RPBE": 7.59}, "in_r²SCAN+rVV10": {"surface_cell_ang": [[2.711, 0.0], [0.0, 2.711]], "bulk_metal": "hcp, with a = 2.731 Å and c = 4.309 Å", "principal_strains_of_the_layers_percent": {"against fcc (100) at the same volume per atom": [0.4, 0.4]}, "clean_slab": {"work_function_eV": 5.73}, "with 1 layer": {"neighbours_beneath_from_the_first_layer_up": ["4 Ir at 2.62 Å, and straight above Ir at a depth of 3.78 Å"], "bader_charges_from_the_first_layer_up_e": [0.08], "Hirshfeld_moments_from_the_first_layer_up_muB": [0.0], "top_layer's_d_band_centre_within_-10_to_8_eV_of_the_Fermi_level_eV": -1.65, "work_function_eV": 5.62, "atoms_ang": ["Ir 0.000 0.000 2.000", "Ir 1.356 1.356 3.917", "Ir 0.000 0.000 5.827", "Ir 1.356 1.356 7.756", "Ir 0.000 0.000 9.667", "Ir 1.356 1.356 11.584", "Ir 0.000 0.000 13.502", "Ir 1.356 1.356 15.395", "Ir 0.000 0.000 17.397", "Os 1.356 1.356 19.177"]}, "with 2 layers": {"neighbours_beneath_from_the_first_layer_up": ["4 Ir at 2.75 Å, and straight above Ir at a depth of 3.89 Å", "4 Os at 2.60 Å, and straight above Ir at a depth of 3.71 Å"], "bader_charges_from_the_first_layer_up_e": [0.2, -0.06], "Hirshfeld_moments_from_the_first_layer_up_muB": [0.0, 0.0], "top_layer's_d_band_centre_within_-10_to_8_eV_of_the_Fermi_level_eV": -1.6, "work_function_eV": 5.31, "atoms_ang": ["Ir 0.000 0.000 2.000", "Ir 1.356 1.356 3.917", "Ir -0.002 -0.002 5.828", "Ir 1.351 1.351 7.757", "Ir -0.006 -0.006 9.666", "Ir 1.348 1.348 11.580", "Ir -0.009 -0.009 13.502", "Ir 1.346 1.346 15.410", "Ir -0.010 -0.010 17.333", "Os 1.345 1.345 19.298", "Os 2.701 2.701 21.047"]}, "with 3 layers": {"neighbours_beneath_from_the_first_layer_up": ["4 Ir at 2.67 Å, and straight above Ir at a depth of 3.83 Å", "4 Os at 2.75 Å, and straight above Ir at a depth of 3.84 Å", "4 Os at 2.61 Å, and straight above Os at a depth of 3.75 Å"], "bader_charges_from_the_first_layer_up_e": [0.11, 0.08, -0.07], "Hirshfeld_moments_from_the_first_layer_up_muB": [0.0, 0.0, 0.0], "top_layer's_d_band_centre_within_-10_to_8_eV_of_the_Fermi_level_eV": -1.59, "work_function_eV": 5.38, "atoms_ang": ["Ir 0.000 0.000 2.000", "Ir 1.356 1.356 3.917", "Ir 0.000 0.000 5.829", "Ir 1.355 1.355 7.759", "Ir -0.001 -0.001 9.672", "Ir 1.354 1.354 11.588", "Ir -0.002 -0.002 13.510", "Ir 1.353 1.353 15.410", "Ir -0.003 -0.003 17.380", "Os 1.352 1.352 19.240", "Os 2.707 2.707 21.217", "Os 4.063 4.063 22.989"]}, "with the buried layer": {"top_atoms_ang": ["Ir 0.000 0.000 13.487", "Ir 1.356 1.356 15.448", "Os 0.000 0.000 17.355", "Ir 1.356 1.356 19.130"]}}, "run_times": ["r²SCAN+rVV10 relaxation of a bulk metal in the DFT code, 2 runs (1 to 2 atoms): 12 to 18 s each on 8 vCPUs (AMD EPYC).", "r²SCAN+rVV10 relaxation of a clean slab (9 atoms): 123 s on 16 vCPUs (AMD EPYC).", "r²SCAN+rVV10 relaxation of whole layers, with the search for lower states, in the DFT code, 4 runs (10 to 12 atoms): 131 to 610 s each on 8 vCPUs (AMD EPYC, Intel Xeon).", "r²SCAN+rVV10 relaxation of whole layers from a shifted start, with no symmetry, in the DFT code, 8 runs (10 to 12 atoms): 109 to 191 s each on 8 vCPUs (AMD EPYC).", "PBEsol relaxation of a bulk metal in the DFT code, 2 runs (1 to 2 atoms): 8 to 9 s each on 8 vCPUs (AMD EPYC).", "PBEsol relaxation of a clean slab (9 atoms): 9 s on 16 vCPUs (AMD EPYC).", "PBEsol relaxation of whole layers, with the search for lower states, in the DFT code, 4 runs (10 to 12 atoms): 101 to 146 s each on 8 vCPUs (AMD EPYC).", "PBEsol relaxation of whole layers from a shifted start, with no symmetry, in the DFT code, 4 runs (10 to 12 atoms): 60 to 117 s each on 8 vCPUs (AMD EPYC).", "rev-vdW-DF2 relaxation of a bulk metal in the DFT code, 2 runs (1 to 2 atoms): 7 to 17 s each on 8 vCPUs (AMD EPYC).", "rev-vdW-DF2 relaxation of a clean slab (9 atoms): 11 s on 16 vCPUs (AMD EPYC).", "rev-vdW-DF2 relaxation of whole layers, with the search for lower states, in the DFT code, 4 runs (10 to 12 atoms): 68 to 119 s each on 8 vCPUs (AMD EPYC).", "rev-vdW-DF2 relaxation of whole layers from a shifted start, with no symmetry, in the DFT code, 4 runs (10 to 12 atoms): 64 to 141 s each on 8 vCPUs (AMD EPYC).", "RPBE relaxation of a bulk metal in the DFT code, 2 runs (1 to 2 atoms): 9 s each on 8 vCPUs (AMD EPYC).", "RPBE relaxation of a clean slab (9 atoms): 9 s on 16 vCPUs (AMD EPYC).", "RPBE relaxation of whole layers, with the search for lower states, in the DFT code, 4 runs (10 to 12 atoms): 80 to 183 s each on 8 vCPUs (AMD EPYC).", "RPBE relaxation of whole layers from a shifted start, with no symmetry, in the DFT code, 4 runs (10 to 12 atoms): 72 to 103 s each on 8 vCPUs (AMD EPYC).", "r²SCAN+rVV10 single point of a clean slab, with the search for lower states, in the DFT code (9 atoms): 98 s on 16 vCPUs (AMD EPYC).", "r²SCAN+rVV10 states of a free atom in the DFT code (1 atoms): 363 s on 8 vCPUs (AMD EPYC).", "PBEsol single point of a clean slab, with the search for lower states, in the DFT code (9 atoms): 37 s on 16 vCPUs (AMD EPYC).", "PBEsol states of a free atom in the DFT code (1 atoms): 23 s on 8 vCPUs (AMD EPYC).", "rev-vdW-DF2 single point of a clean slab, with the search for lower states, in the DFT code (9 atoms): 44 s on 16 vCPUs (AMD EPYC).", "rev-vdW-DF2 states of a free atom in the DFT code (1 atoms): 43 s on 8 vCPUs (AMD EPYC).", "RPBE single point of a clean slab, with the search for lower states, in the DFT code (9 atoms): 42 s on 16 vCPUs (AMD EPYC).", "RPBE states of a free atom in the DFT code (1 atoms): 55 s on 8 vCPUs (AMD EPYC)."]}